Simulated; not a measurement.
{"what": "One Ar atom of 35 eV hits a rearranged form of amorphous Al₂O₃ with F, along the normal, as an ion from a plasma would", "aimed_at": "point 1 of an evenly scattered sequence", "series": "Other records change one of the energy, the projectile, the angle, the aim and the surface.", "method": "Born–Oppenheimer dynamics on r²SCAN forces from plane-wave PAW DFT in VASP, at a cutoff of 400 eV, with the PAW files Al_GW, O_GW_new, H_GW, F_GW_new and Ar_GW, the Γ point, Gaussian smearing of 0.08 eV and no dipole correction. Our script moved the atoms by velocity Verlet, with a varying time step. The slab was relaxed in r²SCAN, to forces of 0.04 eV/Å, and starts at rest, with no thermal or zero-point motion. The Ar arrives as a neutral atom with 35 eV far from the surface, and stands for an ion that has been neutralised on its way in. The atoms at the slab's back are on weak springs, with friction and a mass of at least 16 daltons, so that they take up the shock as a deep solid would. Atoms over 6.0 Å to the side of the first contact have a weaker friction, which takes up what would have spread sideways, unless the projectile has touched them or they're off their sites. Spin-polarised states are tried as atoms come loose. They're also tried every 70 steps while a bond is broken. If a trial's state is lower, and the atom or group that gains the moment is loose, that gets the difference back as motion, having been pulled back by too high a state. Otherwise the difference is lost. Whatever comes clear of the slab is taken out of the cell, and its energy is corrected for the rest of its way by calculating it and the slab apart. The run ends 60 fs after the last atom had 1 eV or was on its way out, or at a limit of time or steps. It goes on for up to 510 fs after the hardest collision while a halogen, or a projectile heavier than He, is driven in and most of the energy is potential, since it may then rebound. If a bond has changed, an atom other than H is over 2 Å from its place, or the slab has gained or lost an atom, it's then relaxed with its back held, which is a sudden quench.", "surface": "The slab was cut from a glass that the learned potential PET-MAD-S 1.6 quenched from the melt, and that r²SCAN+rVV10 relaxed to zero stress. Its lower part is held, and carries three split water molecules. That potential placed the water, and annealed the slab, and r²SCAN+rVV10 then chose among several forms. The top's F atoms took the places of the hydroxyls from four split water molecules. This is one patch of 1.1 nm² of one glass, whose sites differ from each other and from other patches'. All that, and any count in its name, describes the surface as it was first made. A further search with nothing added, on learned potentials and then in DFT, found a rearranged form, which is the start here. Its energy against the first, in eV a cell, is -1.16 in r²SCAN+rVV10, -1.45 in RPBE and -1.20 in rev-vdW-DF2. Back bonds broken: 5 Al–O and 3 Al–F. New ones: 3 Al–F and 3 Al–O. Some F has gone into the slab, down to 3.6 Å under its top cation. A real surface needn't have this form. For this impact it was repeated sideways, to 2 times the area. The cell is Al₇₂O₁₀₆F₁₆H₁₂, over 222 Å², and 11.4 Å thick. Here only 60 atoms count as its back, and the rest are free.", "known_errors": "This is one trajectory, and no yield or mean. The first collision changes smoothly with the aim and the energy, but what leaves and what damage stays can change wholly with a shift of a few tenths of an Å, as a real surface's vibrations would bring. The surface is undamaged, where one under a plasma is soon disordered. The electrons stay in their ground state, so an ion's neutralisation energy and any heating of the electrons are left out. Along the part of its path that lies no more than 1 Å outside the slab, Lindhard and Scharff's formula puts the projectile's loss to them at 2.1 eV (6% of its energy), which is only a rough guide for so slow an atom, and ignores the slab's gap, which should lessen it. The usual cells' sizes and frictions were tested with the learned potential NEP89 and a ZBL repulsion, on 780 impacts of Ar at 25 to 75 eV on 13 surfaces, against cells of about 800 to 1,500 atoms, which for the amorphous ones were wider but no deeper. The projectile's fate was the same in 97%, and the energy that it kept differed by a mean 0.4% of the impact's. Where either cell lost an atom off its top, both lost as many in about 70%. The counts of broken bonds differed by 28% of their mean. This sort of impact hasn't been checked against measurements.", "depths": "Depths count down from the host's top, which is the highest atom of its own elements in the slab at rest, outside any loose molecule, and are negative above that. Bonds are judged by distance.", "first_atoms_near_the_line_of_flight_in_r²SCAN": [{"atom": "F", "depth_Å": -0.71, "off_the_line_by_Å": 1.32, "bonded_to": "1 Al", "its_shortest_bond_Å": 1.65, "Bader_charge_e": -0.85}, {"atom": "Al", "depth_Å": 0.52, "off_the_line_by_Å": 1.45, "bonded_to": "3 O and 1 F", "its_shortest_bond_Å": 1.65, "Bader_charge_e": 2.49}, {"atom": "O", "depth_Å": 1.28, "off_the_line_by_Å": 0.58, "bonded_to": "3 Al", "its_shortest_bond_Å": 1.79, "Bader_charge_e": -1.66}, {"atom": "Al", "depth_Å": 2.06, "off_the_line_by_Å": 1.29, "bonded_to": "4 O", "its_shortest_bond_Å": 1.77, "Bader_charge_e": 2.49}], "outcome_in_r²SCAN": "The Ar is reflected, and keeps 3.12 eV (8.9% of its energy). Nothing else leaves within 232 fs. Once relaxed, atoms of the slab that have moved by over 1 Å: 1 Al and 1 F (the deepest began 0.5 Å beneath the host's top). The furthest move is 4.17 Å. Bonds between its remaining atoms that are broken: 2 Al–O and 1 Al–F. New ones: 3 Al–O and 1 Al–F (1.69 to 2.09 Å).", "the_trajectory_in_r²SCAN": {"fs": 232, "steps": 115, "the_projectile's_greatest_depth_Å": 0.87, "its_closest_approaches_Å": {"Al": 2.03, "F": 1.73, "O": 1.68}, "what_came_clear": [{"what": "Ar", "through": "the top", "clear_after_fs": 174, "kinetic_energy_far_away_eV": 3.12, "degrees_from_the_normal": 7, "turned_by_degrees": 173, "cost_of_the_rest_of_its_way_when_taken_out_eV": 0.03}], "greatest_kinetic_energy_of_one_of_the_slab's_atoms_eV": {"Al": {"in_the_trajectory": 1.7, "from_a_head-on_collision_of_two_free_atoms": 33.69}, "O": {"in_the_trajectory": 9.26, "from_a_head-on_collision_of_two_free_atoms": 28.59}, "F": {"in_the_trajectory": 6.78, "from_a_head-on_collision_of_two_free_atoms": 30.58}}, "where_the_energy_is_at_the_end_eV": {"the_motion_of_all_that_left": 3.12, "the_motion_of_all_that_stayed": 11.32, "potential_energy": 11.97, "taken_up_by_friction": 8.84, "lost_by_the_total's_error": -0.24}, "some_steps": {"columns": ["fs", "the projectile's depth, Å", "its kinetic energy, eV", "its nearest atom, Å", "the slab's kinetic energy, eV", "the potential energy, eV"], "rows": [[1.0, -3.64, 35.02, "F 3.22", 0.0, -0.02], [6.0, -2.99, 34.9, "F 2.64", 0.0, 0.1], [11.0, -2.34, 33.85, "F 2.12", 0.03, 1.12], [16.1, -1.71, 29.88, "F 1.77", 0.76, 4.36], [21.4, -1.11, 25.83, "F 1.82", 4.51, 4.64], [27.1, -0.52, 21.69, "O 1.89", 7.31, 5.96], [32.0, -0.1, 14.02, "O 1.68", 10.28, 10.7], [34.8, 0.07, 10.53, "O 1.75", 13.33, 11.1], [58.1, 0.77, 4.2, "O 2.13", 12.57, 18.17], [90.7, 0.72, 1.82, "O 2.06", 10.25, 22.18], [131.7, -0.46, 2.9, "O 2.89", 10.53, 18.92], [165.2, -1.75, 3.16, "O 3.46", 12.57, 14.65], [205.7, null, null, null, 12.39, 12.23]]}}, "the_hardest_collision": {"about": "The step with the greatest force on the projectile, before anything had left. Its potential energy counts from the slab at rest and the projectile far away, and is a single point in each method on r²SCAN's structures.", "fs": 32.0, "depth_Å": -0.1, "nearest_atom": "O", "distance_Å": 1.68, "r²SCAN_force_eV_per_Å": 24.4, "the_projectile's_kinetic_energy_eV": 14.02, "potential_energy_eV": {"r²SCAN": 10.7, "r²SCAN+rVV10": 10.5, "PBEsol": 10.1, "RPBE": 11.21}, "the_methods'_spread": "1.11 eV, which is 3% of the impact's energy"}, "afterwards": {"about": "The slab was relaxed in r²SCAN to forces of 0.07 eV/Å, which can leave a few tenths of an eV of strain. The lasting energy is that of this slab, and of each atom or group that was taken out, relaxed and at rest, over the untouched slab's and the free projectile's. The other methods' are single points on r²SCAN's structures.", "lasting_energy_eV (negative is downhill)": {"r²SCAN": 0.66, "r²SCAN+rVV10": 0.63, "PBEsol": 0.56, "RPBE": 0.66}, "methods_on_its_sign": "they agree", "starting_places_with_no_like_atom_within_1_Å": "1 Al and 1 F", "the_furthest_moves_of_over_1_Å": ["F from 1.31 0.20 0.71 to 4.70 2.48 -0.14", "Al from 0.83 1.19 -0.52 to 0.72 1.29 -1.57"]}, "starting_structure": {"about": "36 atoms at and beneath the first contact, relaxed in r²SCAN. All places are in Cartesian Å, with x and y from the aim, and z from the host's top. The line of flight crosses x = y = 0 at z = 3.35.", "cell": [[10.29, 10.699, 0.0], [-10.437, 10.699, 0.0], [0.0, 0.0, 25.4]], "r²SCAN_gap_on_these_k-points_eV": 4.71, "atoms": ["F 2.78 3.52 1.32", "F -2.03 4.03 1.28", "F 1.31 0.20 0.71", "O 0.20 2.82 0.00", "Al 1.85 3.52 -0.03", "F 1.88 -3.05 -0.18", "Al -1.27 3.82 -0.18", "Al 0.83 1.19 -0.52", "O -0.89 -5.21 -0.84", "O -3.38 0.00 -0.87", "F 4.48 -1.76 -0.88", "Al 0.64 -4.19 -0.97", "O 2.32 2.09 -1.09", "O -3.52 -3.07 -1.13", "O -0.54 -2.79 -1.28", "O -2.20 2.72 -1.27", "O -0.52 0.25 -1.28", "Al -4.17 -1.42 -1.35", "Al -2.14 0.96 -1.58", "Al -1.95 -3.92 -1.60", "Al 2.96 -2.70 -1.61", "O 1.78 -1.16 -2.01", "Al 0.00 -1.29 -2.06", "Al 3.75 2.17 -2.23", "O 4.21 0.45 -2.45", "O 1.64 -3.84 -2.53", "F 1.19 4.17 -2.94", "O -4.27 -1.19 -3.12", "Al 3.00 -0.57 -3.15", "O 3.62 -2.26 -3.32", "O -2.57 0.87 -3.34", "O 0.15 1.45 -3.55", "O -0.71 -1.29 -3.73", "O 2.84 2.32 -3.78", "Al 1.13 2.76 -3.98", "Al -1.06 0.47 -4.27"]}, "run_times": ["r²SCAN relaxation in VASP (206 atoms): 4,001 s on 32 vCPUs (AMD EPYC).", "single points of a free atom or molecule in VASP, in several spin states (r²SCAN) (1 atoms): 32 s on 16 vCPUs (AMD EPYC).", "a leg of a r²SCAN trajectory in VASP, 3 runs (207 atoms): 6,642 to 7,489 s each on 32 vCPUs (AMD EPYC).", "r²SCAN relaxation in VASP, after an impact (206 atoms): 4,081 s on 32 vCPUs (Intel Xeon).", "single points in VASP (r²SCAN, r²SCAN+rVV10, PBEsol, RPBE), 3 runs (206 to 207 atoms): 595 to 889 s each on 32 vCPUs (AMD EPYC, Intel Xeon).", "single points of a free atom or molecule in VASP, in several spin states (r²SCAN, r²SCAN+rVV10, PBEsol, RPBE) (1 atoms): 54 s on 16 vCPUs (AMD EPYC).", "r²SCAN single point in VASP, with Bader's charges by critic2 (206 atoms): 301 s on 32 vCPUs (AMD EPYC)."]}